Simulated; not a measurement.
{"formula": "Gd3Lu5O12", "space_group": "P1", "property": "effective masses", "method": {"name": "r²SCAN without spin–orbit coupling or phonons, as the bare bands' conductivity masses, averaged over each edge's carriers at 300 K", "program": "The DFT code and BoltzTraP2 26.3.1", "known_error": "We have no test on magnets or on bands as narrow as its holes', whose masses depend strongly on the functional, and whose real carriers often hop as small polarons."}, "notes": ["A carrier's mass is the harmonic mean over directions.", "The distance to the next band is the least at one k-point, among the states within 0.1 eV of the edge.", "A density-of-states mass is that of one band with both spins which would hold as many carriers.", "Spin–orbit coupling on its heavy atoms can change the masses markedly.", "r²SCAN puts lutetium's filled 4f level too high, so it may form the valence top here or mix into it, where a real crystal's doesn't.", "The moments are held in their order, which a real crystal may have lost at 300 K. Another order, even of nearly the same energy, can halve or double a heavy mass.", "The remaining notes are on the crystal's structure and ground state.", "The gap in r²SCAN is typically 20 to 30% too narrow, by our tests.", "r²SCAN can choose the wrong magnetic order, or give one to a crystal that really has none."], "caution": "The crystal's structure or ground state is in some doubt; see the notes after the results.", "values": {"electron_mass_mₑ": 0.54, "electron_masses_by_direction_mₑ": {"at 12° from [011]": 0.53, "at 9° from [110]": 0.54, "at 7° from [101]": 0.55}, "electron_density_of_states_mass_mₑ": 0.41, "effective_density_of_conduction_states_at_300_K_per_cm3": 6.6e+18, "conduction_bottom_at": "Γ", "distance_to_the_next_conduction_band_of_its_spin_eV": 0.65, "distance_to_the_conduction_bottom_of_the_other_spin_eV": 0.02, "hole_mass_mₑ": 4.9, "hole_masses_by_direction_mₑ": {"at 8° from a": 3.6, "at 8° from [01−1]": 5.8, "at 22° from [111]": 6.3}, "hole_density_of_states_mass_mₑ": 3.4, "effective_density_of_valence_states_at_300_K_per_cm3": 1.6e+20, "valence_top_at": "Γ", "distance_to_the_next_valence_band_of_its_spin_eV": 0.0, "distance_to_the_valence_top_of_the_other_spin_eV": 0.07}, "structure": {"cell": {"a": 9.098, "b": 9.115, "c": 9.116, "alpha": 109.52, "beta": 109.33, "gamma": 109.41}, "sites": [["Gd", "1a", 0, 0, 0], ["Gd", "1a", 0.0313, 0.7494, 0.2179], ["Gd", "1a", 0.2206, 0.9673, 0.6893], ["Gd", "1a", 0.2862, 0.4665, 0.2518], ["Gd", "1a", 0.5037, 0.9358, 0.4342], ["Gd", "1a", 0.7815, 0.4645, 0.7474], ["Lu", "1a", 0.0011, 0.4966, 0.5013], ["Lu", "1a", 0.2484, 0.2198, 0.4715], ["Lu", "1a", 0.2532, 0.7133, 0.9652], ["Lu", "1a", 0.4674, 0.6823, 0.7198], ["Lu", "1a", 0.5001, 0.4344, 0.9355], ["Lu", "1a", 0.5384, 0.2518, 0.2183], ["Lu", "1a", 0.716, 0.9679, 0.1826], ["Lu", "1a", 0.7508, 0.2173, 0.9698], ["Lu", "1a", 0.752, 0.7155, 0.4651], ["Lu", "1a", 0.9672, 0.1825, 0.7156], ["O", "1a", 0.0183, 0.2596, 0.995], ["O", "1a", 0.0181, 0.748, 0.9544], ["O", "1a", 0.0257, 0.4424, 0.7257], ["O", "1a", 0.2074, 0.4446, 0.4617], ["O", "1a", 0.2205, 0.2338, 0.7126], ["O", "1a", 0.2423, 0.6753, 0.1914], ["O", "1a", 0.2627, 0.7529, 0.7403], ["O", "1a", 0.2912, 0.2068, 0.237], ["O", "1a", 0.2944, 0.9968, 0.4805], ["O", "1a", 0.479, 0.9873, 0.1967], ["O", "1a", 0.4859, 0.1791, 0.9426], ["O", "1a", 0.4931, 0.6846, 0.9814], ["O", "1a", 0.5153, 0.4553, 0.696], ["O", "1a", 0.5196, 0.4908, 0.1973], ["O", "1a", 0.5303, 0.7273, 0.5177], ["O", "1a", 0.7104, 0.9461, 0.9248], ["O", "1a", 0.7131, 0.1831, 0.7032], ["O", "1a", 0.7398, 0.4769, 0.4938], ["O", "1a", 0.7667, 0.9564, 0.4331], ["O", "1a", 0.776, 0.4831, 0.0091], ["O", "1a", 0.7975, 0.2502, 0.2403], ["O", "1a", 0.9786, 0.6995, 0.4275], ["O", "1a", 0.979, 0.9849, 0.2443], ["O", "1a", 0.9814, 0.9431, 0.7308]], "relaxed_in": "r²SCAN", "starting_structure": "a guess, made by putting other elements into another crystal's structure, and relaxing or resizing it with learned potentials"}, "ground_state": {"method": "r²SCAN", "program": "dft", "energy_above_hull_meV_per_atom": 9, "magnetic_order": "ferrimagnetic", "kind_of_order_is_decided_in_this_method": false}, "notes_on_the_results": {"notes": ["The remaining notes are on the crystal's structure and ground state.", "The magnetic order is undecided, since the lowest states are too close to rank with confidence.", "The gap depends on the order: in r²SCAN and on the same k-points, another state, with opposed spins and no net moment, has a gap that is 0.05 eV wider."]}, "run_times": {"this_property": ["r²SCAN single point with band energies, 12 runs (40 atoms, 4×4×4 k-mesh, spin-polarised): from 3.7 min (bands at 50 k-points) to 6.8 min (bands at 124 k-points) on 16 vCPUs (AMD EPYC), summing to 62 min.", "BoltzTraP2, band interpolation and Boltzmann transport (40 atoms, 29 bands, 564 irreducible k-points): 9 s on 4 vCPUs (AMD EPYC).", "Together these used 17 vCPU-hours."]}}